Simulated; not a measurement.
{"reaction": "Hf(CH3O)3Cp + SiH3NHSiH3 → Hf(N(SiH3)2)(CH3O)3 + CpH", "site": "SiH3NHSiH3 stands for an imide bridge. The surface is silicon nitride.", "what": "Exchange. It breaks Hf–C and H–N, and makes Hf–N and H–C.", "abbreviations": {"CpH": "cyclopentadiene, C5H6", "Cp": "cyclopentadienyl, C5H5"}, "about": "In area-selective deposition, unwanted growth often starts at a few sites or flaws of the surface that should stay bare. This is one first reaction at such a site, of a precursor, a fragment of one, an inhibitor, a co-reactant or a by-product. The second reactant is a small molecule that stands for one site of a surface, and its other groups only cap the bonds that would go on into the solid. It's free in the gas, so it lacks the solid's stiffness, crowding and neighbouring sites, and a cap that bends round and binds can set a value or a trend. Each molecule is taken as a monomer, though some dimerise, as many of Al's do. The entropies and rates are those of two free molecules, so they don't give a chance of sticking to a surface. The reaction was listed by rule, so the same pair may react faster in another way, and its molecules may never have been made. A complex may be held by a cap, and needn't be the lowest. Formulas show which atoms were joined at the start, and no multiple bonds.", "method": {"program": "PySCF 2.15.1, in Gaussian basis sets with density fitting. Elements beyond Kr have scalar-relativistic core potentials, and lighter ones no relativity.", "search": "The learned potential OrbMol-v2 searched each molecule's shapes, conformers and spins. It sought the path from random guesses with the bonds half made, and by drawing the free molecules together, and followed each saddle down on both sides. Isomers of one complex are taken to interconvert freely.", "structures": "The lowest few forms of each molecule and the lowest path's saddles were relaxed in ωB97X-D3(BJ), in def2-TZVP with def2-SVP on C and H. So were that path's intermediates, and the reactants' complex and the deepest one where the potential binds them by over 34 kJ/mol, in one whole spin. That functional also gave the harmonic vibrations (by finite differences), the dipoles, the Mayer bond orders and the Hirshfeld charges, whose free atoms are spherical, spin-restricted Hartree–Fock ones.", "energies": "Single points on those structures in def2-TZVPD, with no counterpoise correction. ωB97M-V is the main method, and each molecule has the spin that is lowest in it. Open shells are unrestricted, and so is a singlet saddle, pair's complex or molecule with a partly filled d shell, where ωB97X-D3(BJ) finds that lower. Those states were tested for stability only in that functional, from which the others start. The d⁰ molecules of Cr, Ru and Os were tested too, unless a doubt says otherwise, but are taken as open shells only where all four functionals prefer that by 8 kJ/mol or more, since exact exchange favours it. Other singlet molecules are restricted and untested. r²SCAN has no exact exchange, and usually puts barriers too low. Spin–orbit coupling is left out, but for the levels of free O, OH and halogen atoms, which are from separate first-order PBE0 runs in our DFT code.", "thermal_terms": "Ideal gases at 1 bar, of rigid rotors with unscaled harmonic vibrations, each in one conformer. The entropy of modes under about 100 cm⁻¹ is damped by Grimme's formula. All the methods share these terms.", "rates": "Transition-state theory from the free reactants over each saddle, with Eckart's tunnelling. That is in series with their meeting, as hard spheres 5 Å across, and with the products' parting, by detailed balance with such a meeting (or for a single product, with its falling apart at kT/h). They're forward rates, in the limit of high pressure, with any complex in a steady state. An error of 10 kJ/mol changes one eightfold at 300 °C. The shared entropies' error can be tenfold too, and isn't in the spread."}, "known_errors": ["Against measurements on small molecules, ωB97M-V missed three of our five marks. Its reaction enthalpies are off by 7 kJ/mol on average (8%) in 27 cases with no transition metal, which passed, and by 20 (24%) in 14 with one, which missed. Its 16 rates of abstraction are off threefold on average, which passed. Its 12 other rates are off twentyfold, and their changes between like cases by 106%, which missed. The worst are its only two of transition metals: Ti(NMe2)4 with NH3 is ten million times too slow, for no known reason, and Fe(CO)4 with H2, which changes spin, 20,000 times too fast. Its 20 activation energies are off by 7 kJ/mol (42%), which missed. In that order CCSD(T), which lacks that Ti case, is off by 6%, 16%, elevenfold, eightfold and 21%. Four more cases have no calculated rate. Nearly all the rates are of silanes and germanes, and none is of Mo, W, Ru, Rh or Ir, nor of an exchange between centres, a silylation, an addition to an oxo or a transfer of O.", "In 47 random cases with a rate, most of them small, a separate search from other random starts gave one over ten times higher in 1 (2%), by 300,000 times, and over ten times lower in 2.", "DFT refines only the potential's lowest saddle for a stage, unless that fails. ", "No site's model was checked against a measurement on a surface. So a small difference between two sites may be chance."], "molecules": {"Hf(CH3O)3Cp": {"spin": "singlet", "reacting_bonds": ["Hf–C 2.51 Å, order 0.32; summed over that group's 5 donor atoms, 1.56"], "charges_e": ["Hf +0.73"], "dipole_D": 1.52, "symmetry_number": 1}, "SiH3NHSiH3": {"spin": "singlet", "reacting_bonds": ["H–N 1.01 Å, order 0.91"], "dipole_D": 0.92, "symmetry_number": 2}, "Hf(N(SiH3)2)(CH3O)3": {"spin": "singlet", "reacting_bonds": ["Hf–N 2.07 Å, order 0.84"], "charges_e": ["Hf +0.85"], "dipole_D": 2.13, "symmetry_number": 1}, "CpH": {"spin": "singlet", "reacting_bonds": ["H–C 1.11 Å, order 0.92"], "dipole_D": 0.49, "symmetry_number": 2}}, "reaction_enthalpy_at_298_K_kJ_mol": {"ωB97M-V": 49.3, "PW6B95-D3(BJ)": 52.1, "PBE0-D3(BJ)": 48.4, "r²SCAN-D4": 46.1, "range": "6.0 kJ/mol, 12% of their mean size", "signs": "agree"}, "of_which_zero_point_kJ_mol": -3.1, "reaction_entropy_at_298_K_J_mol_K": 15.1, "ωB97M-V_reaction_free_energy_at_1_bar_kJ_mol": {"100 °C": 44.0, "200 °C": 43.1, "300 °C": 42.4, "400 °C": 41.7}, "paths": [{"whole_spin": "singlet", "tries": 200, "path": "The lowest found. A lower one may exist.", "stages": [{"saddle_between": "the reactants' complex and the products' complex, by descents on the potential, whose saddle is like this one", "imaginary_mode_cm-1": "1227i", "enthalpy_over_the_free_reactants_at_298_K_kJ_mol": {"ωB97M-V": 97.0, "PW6B95-D3(BJ)": 96.2, "PBE0-D3(BJ)": 84.1, "r²SCAN-D4": 76.7, "range": "20.3 kJ/mol, 23% of their mean size", "signs": "agree"}, "of_which_zero_point_kJ_mol": -7.8, "entropy_at_298_K_J_mol_K": -200.1, "parting": ["Hf–C 2.65 Å, order 0.28; summed over that group's 5 donor atoms, 0.51", "H–N 1.41 Å, order 0.27"], "forming": ["Hf–N 2.21 Å, order 0.58", "H–C 1.34 Å, order 0.57"], "other_bonds_between_the_two": ["Hf–Si 3.04 Å, order 0.13"], "charge_on_the_first_reactants_atoms_e": 0.06, "structure_Å": "Hf 0.00 0.00 0.00; C -2.38 -0.90 2.09; H -2.14 -1.37 3.06; H -2.98 -1.62 1.50; H -3.03 -0.02 2.30; O -1.23 -0.52 1.41; C 2.58 -1.88 -0.20; H 2.56 -2.78 0.43; H 3.03 -2.15 -1.18; H 3.24 -1.13 0.28; O 1.29 -1.38 -0.39; C 1.13 2.03 2.18; H 2.17 2.07 2.56; H 0.80 3.07 2.00; H 0.49 1.59 2.97; O 1.07 1.28 1.00; C -2.72 0.54 -2.51; H -3.30 1.44 -2.74; C -2.76 -0.18 -1.33; H -3.40 0.03 -0.47; C -1.82 -1.28 -1.45; H -1.68 -2.08 -0.72; C -1.22 -1.21 -2.70; H -0.45 -1.89 -3.07; C -1.68 -0.01 -3.35; H -1.56 0.19 -4.42; Si -0.54 2.75 -1.17; H 0.48 3.76 -0.79; H -1.50 3.37 -2.13; H -1.31 2.35 0.05; N 0.14 1.29 -1.79; H -0.74 0.70 -2.71; Si 1.70 1.27 -2.54; H 2.79 1.11 -1.54; H 1.93 2.54 -3.29; H 1.74 0.13 -3.49"}], "lowest_complexes_found": [{"what": "the reactants' complex", "enthalpy_over_the_free_reactants_at_298_K_kJ_mol": {"ωB97M-V": -34.2, "PW6B95-D3(BJ)": -31.2, "PBE0-D3(BJ)": -27.3, "r²SCAN-D4": -25.3, "range": "8.9 kJ/mol, 30% of their mean size", "signs": "agree"}, "entropy_at_298_K_J_mol_K": -224.8, "parting": ["Hf–C 2.49 Å, order 0.35; summed over that group's 5 donor atoms, 1.68", "H–N 1.02 Å, order 0.89"], "forming": ["Hf–N 2.34 Å, order 0.39", "H–C 2.98 Å, order 0.00"], "other_bonds_between_the_two": ["O–Si 2.00 Å, order 0.45"], "charge_on_the_first_reactants_atoms_e": 0.1}]}], "rates": {"°C": [100, 200, 300, 400], "log10_rate_constant_cm3_per_molecule_and_s": {"ωB97M-V": [-30.0, -27.1, -25.1, -23.6], "PW6B95-D3(BJ)": [-29.8, -27.0, -25.0, -23.6], "PBE0-D3(BJ)": [-28.2, -25.6, -23.9, -22.7], "r²SCAN-D4": [-27.1, -24.8, -23.2, -22.1], "range": [2.9, 2.3, 1.9, 1.5]}, "ωB97M-V_log10_chance_per_collision": [-20.4, -17.5, -15.6, -14.2], "ωB97M-V_limited_at_300_°C_by": "a saddle", "ωB97M-V_tunnelling_factor_at_the_highest_saddle": [3.0, 1.9, 1.5, 1.4]}, "run_times": ["search over shapes, conformers and spins, with the learned potential OrbMol-v2, 2 runs (25 to 26 atoms): 65 to 138 s each on 16 vCPUs (AMD EPYC, Intel Xeon).", "ωB97X-D3(BJ) relaxations and vibrations, and single points in four functionals, in PySCF, 2 runs (25 to 26 atoms): 2,382 to 2,390 s each on 16 vCPUs (AMD EPYC).", "search over shapes, conformers and spins, with the learned potential OrbMol-v2, 2 runs (10 to 11 atoms): 15 to 20 s each on 4 vCPUs (AMD EPYC).", "ωB97X-D3(BJ) relaxations and vibrations, and single points in four functionals, in PySCF, 2 runs (10 to 11 atoms): 154 s each on 4 vCPUs (AMD EPYC, Intel Xeon).", "search for a reaction's path, with the learned potential OrbMol-v2, 2 runs (36 atoms): 2,004 to 2,557 s each on 16 vCPUs (AMD EPYC).", "ωB97X-D3(BJ) saddle search and vibrations, and single points in four functionals, in PySCF (36 atoms): 5,614 s on 32 vCPUs (Intel Xeon).", "ωB97X-D3(BJ) relaxation of a complex, its vibrations, and single points in four functionals, in PySCF (36 atoms): 5,927 s on 32 vCPUs (AMD EPYC)."]}